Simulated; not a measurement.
{"formula": "TlRaVS4", "space_group": "P2_1/m", "property": "Bader charges", "method": {"name": "r²SCAN+rVV10, with Bader's analysis of the density", "program": "our DFT code", "known_error": "In our tests on over 100 crystals, our DFT code's and VASP's mean charges of an element differed by 0.01 e in the median, and by about 0.3 e at most, in perchlorates, where our DFT code's match a calculation with all the electrons."}, "notes": ["Sites are numbered by element in the order of the structure's list, and are given only where an element's atoms differ by 0.05 e or more.", "A Bader charge is not an oxidation state: in a salt it's usually smaller, and in an alloy it also counts how the atoms share the space.", "Our own script averages the atoms' charges, and gives any maximum of the density on a bond between two like atoms of a non-metal or metalloid to those atoms.", "The values leave out spin–orbit coupling.", "The remaining notes are on the crystal's structure and ground state.", "Nearly all the compounds of Ra from which the hull is built are copies of like elements' compounds, so a missing competing phase is likelier than usual.", "The gap in r²SCAN+rVV10 is typically 20 to 30% too narrow, by our tests."], "values": {"mean_charges_e": {"Tl": 0.69, "Ra": 1.54, "V": 1.59, "S": -0.95}, "charges_of_unlike_sites_e": {"S1": -1.08, "S2": -0.91, "S3": -0.91}, "mean_basin_volumes_Å3": {"Tl": 31.6, "Ra": 29.9, "V": 9.5, "S": 31.7}}, "structure": {"cell": {"a": 6.824, "b": 6.762, "c": 9.002, "beta": 107.73}, "sites": [["Tl", "2e", 0.203, 0.25, 0.4292], ["Ra", "2e", 0.2767, 0.25, 0.9676], ["V", "2e", 0.6794, 0.25, 0.7754], ["S", "2e", 0.8258, 0.25, 0.027], ["S", "2e", 0.8983, 0.25, 0.6505], ["S", "4f", 0.518, 0.0015, 0.2855]], "relaxed_in": "r²SCAN+rVV10", "starting_structure": "a guess, made by putting other elements into another crystal's structure, with its cell estimated from like compounds, by learned potentials and a fit to DFT's volumes"}, "ground_state": {"method": "r²SCAN+rVV10", "program": "our DFT code", "energy_above_hull_meV_per_atom": 17, "magnetic_order": "none"}, "run_times": {"this_property": ["Our DFT code, r²SCAN+rVV10 single point with Bader charges (14 atoms, 96 k-points): 27 s on 16 vCPUs (Intel Xeon)."]}}